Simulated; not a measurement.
{"formula": "Hf2NiIr5", "space_group": "Pbam", "property": "orbital make-up of the electronic states", "method": {"name": "r²SCAN, with Löwdin's projections of the states", "program": "our DFT code", "known_error": "In our tests on 61 crystals, our DFT code and VASP agreed within 0.05 eV on a centre and 1 point on a share nine times in ten, but another choice of orbitals often changes a share by 10 to 60% of itself, and typically moves a centre by 0.1 eV, or by 0.3 for an early metal's d and 0.7 for a metal's p."}, "notes": ["Our DFT code projects the states on free atoms' orbitals, made orthogonal by Löwdin's method, and our own script averages over energy, so counts and shares are approximate.", "A shell's centre is the mean energy of the middle 80% of its filled states, over all its element's atoms, and its marks are the means around their 10% and 90% points. Its count includes its share of the bonds, so a formally empty shell has one too.", "Energies are from the Fermi level, and states are counted down to −12 eV, or −17 for Hf 5d. A shell may have gaps between its marks, so its centre is a mean and needn't be a level. Weight in a distant band can pull a mark far out, and the centre too.", "Densities of states are of both spins, and are converged to about 5%, except beside narrow peaks and in dips. Those at the Fermi level are averaged over about 0.1 eV, so beside a steep edge they take in its tail.", "The rest of the states lies in shells that aren't named, such as most elements' outer s, or in no orbital, as between the atoms. Most metals' empty p shells aren't projected on, so their neighbours' counts and shares take in part of that weight.", "These states are calculated without spin–orbit coupling, which would split Hf 5d and Ir 5d."], "structure": {"cell": {"a": 5.522, "b": 11.044, "c": 3.923}, "sites": [["Hf", "4g", 0.2471, 0.3752, 0], ["Ni", "2b", 0, 0, 0.5], ["Ir", "2d", 0, 0.5, 0.5], ["Ir", "4g", 0.2419, 0.1233, 0], ["Ir", "4h", 0.0058, 0.7496, 0.5]], "relaxed_in": "r²SCAN", "starting_structure": "a guess, made by putting other elements into another crystal's structure, and relaxing or resizing it with learned potentials"}, "values": {"filled_shells": {"Hf 5d": {"electrons_per_atom": 3.1, "centre_eV": -3.3, "lower_mark_eV": -5.9, "upper_mark_eV": -0.7}, "Ni 3d": {"electrons_per_atom": 8.8, "centre_eV": -1.82, "lower_mark_eV": -3.6, "upper_mark_eV": -0.8}, "Ir 5d": {"electrons_per_atom": 7.9, "centre_eV": -3.07, "lower_mark_eV": -5.5, "upper_mark_eV": -0.8}}, "states_at_the_fermi_level_per_eV_per_atom": 0.56, "mean_states_per_eV_per_atom_in_ranges_from_the_fermi_level": {"−1.5 to 0 eV": 1.21, "−0.3 to 0 eV": 0.75, "0 to 0.3 eV": 0.47, "0 to 1.5 eV": 0.4}, "shares_at_the_fermi_level_percent": {"Ir 5d": 62, "Ni 3d": 13, "Hf 5d": 11, "the rest": 14}, "states_at_the_fermi_level_per_eV_per_atom_of_its_element": {"Hf 5d": 0.24, "Ni 3d": 0.58, "Ir 5d": 0.55}}, "ground_state": {"method": "r²SCAN", "program": "our DFT code", "energy_above_hull_meV_per_atom": 6, "magnetic_order": "none"}, "notes_on_the_results": {"notes": ["Within 1.5 eV of the Fermi level the density of states, per eV and atom and averaged over about 0.1 eV, is highest (1.85) at −1.20 eV. Within 1.5 eV of the Fermi level it is lowest (0.12) at the upper end of that range."]}, "run_times": {"this_property": ["Our DFT code, r²SCAN single point with density of states (16 atoms, 252 k-points, 1,224-point k-mesh for the density of states): 2.2 min on 16 vCPUs (Intel Xeon)."]}}